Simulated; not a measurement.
{"film": "amorphous In–Ga–Zn oxide (In:Ga:Zn = 1:4:1)", "defect": "one F in place of an O", "series": "F atoms in place of O in amorphous In–Ga–Zn oxide (In:Ga:Zn = 1:4:1), from site to site", "method": "Plane-wave PAW DFT in our DFT code, at the one k-point (¼, ¼, ¼) and at the film's own fixed lattice. r²SCAN found the structures, with the middle of a smooth cutoff at 330 eV in the searches and then at 540 eV. HSE06, DD-PBE0 and HISS are single points at those structures, at 510 eV. DD-PBE0 has 1/ε∞ = 0.294 of exact exchange, by the film's calculated ε∞, and HISS is a double range-separated hybrid. An even number of electrons was relaxed without spin, and then tested for a lower magnetic state in r²SCAN, but not in the hybrids. \"HSE06, relaxed\" is no single point, but has each structure converged again in HSE06. At each charge DFT relaxed starting structures about the site. Where a first round of those gave a form of the wanted sort, with an even number of electrons, a learned potential proposed more. The lowest form of that sort was taken, which needn't be the lowest in the cell. Where hops were searched, it then settled, step by step, into any lower minimum that it reaches with its charge kept, either over less than 0.2 eV or, if that minimum is no hop away, by a way no higher than its lowest hop. The film wasn't annealed about it. At +1 it's the ion F⁻ at the chosen O's site, or within 2.5 Å of it. At −1, r²SCAN searched for a form that traps two further electrons on metals, of which one lies within 4.2 Å of that site or of the ion. Where there is none, or the level (+1/−1) lies over the conduction edge, it's a shallow donor as far as this search shows, and any such trap is at most metastable. Its starts had the ion at or beside its site, so that form and level are for an ion that has had no time to diffuse away. Parting into a neutral vacancy and a distant ion is often lower, and is estimated apart, where both were calculated. That adds the vacancy's formation energy to that of the added ion that is its cell's lowest in r²SCAN, with no interaction or barrier. Charge 0 wasn't searched, since all three traps of one electron that we tested gave it to the band in a larger cell. A hop moves the defect by over 1.5 Å, or changes which anions are bonded to each other. It keeps its charge all the way, and in r²SCAN has a barrier back of at least 0.15 eV. Ways on which the charge leaves for a band weren't aimed at, and don't count. A move of under 2.5 Å counts only if the ion both loses a metal and gains one. Changing places with an O was hardly searched. A hop may only cross the void that it's in, and leaving that can take several times as much, so the lowest doesn't show how mobile it is. Its hops were aimed at places between the film's atoms. Most leave its own site vacant, though an O may move in. Those by way of a second vacancy, which may be far lower, weren't searched. A hop's barrier is r²SCAN's highest saddle over the start, with no zero-point energy or correction for images. Where it has several, those within 0.1 eV of that one were tested too, and some lower ones, as where its prefactor is large. Its rate adds the waiting time over any of them that lengthens the wait by a quarter or more in some method. An untested one may still be the slowest. A rate is along that one way, and counts no time in any minimum but the start. A hop's end may fall further. A single hop may be undone, so these aren't the activation energies of diffusion. Climbing-image nudged elastic bands (NEBs) ran towards the likeliest neighbouring minima. A saddle was sought at each hump, and any that converged was relaxed down both sides, until saddles, or NEBs with no hump, joined the two ends, or a few rounds had run. The lowest hops found are given, with each sort of end in turn. Rates are from harmonic transition-state theory with quantum modes and no thermal expansion, times Skodje and Truhlar's tunnelling factor for a parabolic barrier. A prefactor is one saddle's rate divided by exp(−barrier/kT), so it includes the zero-point energy, which the barrier leaves out. Every method's rate has r²SCAN's prefactor, in which any other mode within 15 cm⁻¹ of zero counts as 15. The modes are the whole cell's, at the lower cutoff. Structures and charges are r²SCAN's. A way that was still unjoined after a few rounds of NEBs was dropped, unless those put it under every joined hop, in which case more were run. In, Ga and Zn count as bonded to O, F or N within 2.65, 2.35 and 2.5 Å, and to Cl within 0.35 more. Two anions are bonded within 2.1 Å, or 2.3 with Cl. A metal's count of O leaves out an added O₂. Its bond to O is broken or made if it passes that length by 0.15 Å on both sides.", "film's_making": "The film is modelled by 8 cubic, periodic and stoichiometric cells of 174 atoms, with no surface and no hydrogen of their own. A learned potential cooled each from a melt, at 10 K/ps from 1,900 to 700 K, at no pressure. r²SCAN relaxed the cells to zero pressure, though a cube keeps a shear stress of about 1 GPa, and aged them: it put a vacancy (neutral, and +2) or a proton at each O, or a hydride beside each metal atom, relaxed, undid that and relaxed again, and kept any form that was over 0.04 eV lower with no O–O or metal–metal bond. A wider search can still find lower ones. A sputtered or ALD film isn't made so, and its structure may differ.", "known_errors": "At 14 sites of seven such defects in two compositions, r²SCAN's search was repeated with about twice the starts and paths. Two, of F and Cl in an O's place, found lower starts and hadn't ended. Of the others' 14 lowest barriers, eight stayed within 0.05 eV, and six fell, by 3 to 23%, so a lower hop is often missed. Converged again in cells four times as large, in r²SCAN at the lower cutoff, 13 barriers moved by 0.06 eV (root mean square; 4% of their mean), and one of them by about 20%. Another, which moves 26 atoms, didn't converge there. At the same structures, 94 r²SCAN barriers, none of them O₂'s, differed in VASP by 0.05 eV (root mean square; 4% of their mean), and the oxide ion's by 9%. Against the RPA at the same structures, 131 barriers of F, Cl, N₂ and the oxide ion differed by 8% in r²SCAN, 4% in HSE06, 5% in DD-PBE0 and 14% in HISS (root mean squares, over their mean of 1.3 eV). These defects' prefactors weren't tested, and nor was the harmonic approximation.", "lab_check": "We know of no measured barrier or rate that is surely this defect's, so these values are unchecked.", "cell": {"atoms": "In12 Ga48 Zn12 O102", "side_Å": 13.08, "film's_density_g/cm³": 5.53}, "site": "cell 6, site 145 (Ga3), an O that was chosen at random, apart from its cell's others", "charges": [{"charge": "+1", "start": {"it_is": "a fluoride ion", "its_anions": [{"atom": "F", "its_metals_(and_how_many_O_each_has)": "Ga at 1.88 Å (3 O), Ga at 1.89 Å (4 O)", "Bader_charge_e": -0.77}]}, "search": "18 relaxations at neighbouring places, 14 NEBs and 13 saddles, some of which may be the same", "hops": [{"hop": "F changes places with an O", "its_move_Å": 3.18, "its_metals": {"kept": "none", "lost": "Ga2", "gained": "Ga2"}, "from_its_site_at_the_start_and_the_end_Å": [0.5, 2.8], "an_O_ends_within_1_Å_of_where_it_was": true, "saddles_on_the_way": 3, "film's_change": {"furthest_move": "F by 3.18 Å", "move_over_0.5_Å": "1 F, 1 O and 1 Ga", "bonds_broken": "1 In–O, 2 Ga–O and 1 Zn–O", "bonds_made": "2 Ga–O"}, "saddle": {"its_unstable_mode_moves_most": "F", "its_anions": [{"atom": "F", "its_metals_(and_how_many_O_each_has)": "Ga at 1.97 Å (4 O), Ga at 2.00 Å (4 O)", "Bader_charge_e": -0.8}], "atoms_within_3.5_Å_of_the_moving_F_xyz": "F 0.00 0.00 0.00; Ga -0.35 1.19 -1.53; Ga -0.63 -1.66 0.93; Ga -0.68 1.74 1.44; O -1.52 -0.03 1.82; O 1.30 0.23 -2.03; Ga 1.87 -1.23 -1.04; O 0.11 2.45 -0.27; O 0.55 -2.38 -0.42; O -2.37 1.54 -1.06; O -2.22 -1.20 -1.72; O 0.24 -2.00 2.57; O 2.49 0.36 2.19", "imaginary_wavenumber_cm⁻¹": 62}, "end": {"it_is": "a fluoride ion", "its_anions": [{"atom": "F", "its_metals_(and_how_many_O_each_has)": "Ga at 1.90 Å (3 O), Ga at 1.96 Å (5 O)", "Bader_charge_e": -0.8}]}, "end_over_the_start_eV": {"r²SCAN": -0.19, "HSE06": -0.12, "DD-PBE0": -0.08, "HISS": -0.02, "HSE06, relaxed": -0.13}, "barrier_eV": {"r²SCAN": 2.33, "HSE06": 2.64, "DD-PBE0": 2.78, "HISS": 3.15, "HSE06, relaxed": 2.64}, "barrier's_range_across_methods": {"eV": 0.82, "percent_of_their_mean": 30}, "zero-point_change_eV": -0.17, "rates": {"100 °C": {"prefactor_THz": 3900.0, "log10_of_the_rate_per_second": {"r²SCAN": -15.9, "HSE06": -20.0, "DD-PBE0": -21.9, "HISS": -26.9, "HSE06, relaxed": -20.1}, "range_in_decades": 11.0}, "250 °C": {"prefactor_THz": 1900.0, "log10_of_the_rate_per_second": {"r²SCAN": -7.2, "HSE06": -10.1, "DD-PBE0": -11.5, "HISS": -15.0, "HSE06, relaxed": -10.2}, "range_in_decades": 7.9}, "400 °C": {"prefactor_THz": 1400.0, "log10_of_the_rate_per_second": {"r²SCAN": -2.3, "HSE06": -4.6, "DD-PBE0": -5.7, "HISS": -8.4, "HSE06, relaxed": -4.6}, "range_in_decades": 6.1}}, "notes": ["Its prefactor is unusually large, as the modes are much softer at the saddle. The harmonic rate may be too high, or another of its saddles may limit it."]}], "barriers_of_the_other_hops_that_were_found,_in_r²SCAN_at_the_lower_cutoff_eV": [2.61, 2.95, 3.52], "notes": ["r²SCAN's search also met a minimum 0.19 eV under the start, with the defect 3.2 Å away and 3 of the atoms moved by over 0.5 Å."]}], "note_on_the_runs": "A run of rough relaxations has up to four, with the time of all and the steps of the longest.", "run_times": ["rough r²SCAN relaxations of a search, in our DFT code, 5 runs (174 atoms): 580 to 1,180 s each on 4 vCPUs (AMD EPYC, AMD EPYC 9755, Intel Xeon).", "rough r²SCAN bands, with their saddles and descents, in our DFT code, 14 runs (174 atoms): 595 to 2,550 s each on 4 vCPUs (AMD EPYC, AMD EPYC 9755, Intel Xeon).", "r²SCAN saddle search and single point, in our DFT code (174 atoms): 596 s on 8 vCPUs (Intel Xeon).", "single points in HSE06, DD-PBE0, HISS, with the search for lower states, in our DFT code, 2 runs (174 atoms): 1,292 to 1,857 s each on 16 vCPUs (Intel Xeon, Intel Xeon 6975P-C).", "HSE06 saddle search and single point, in our DFT code (174 atoms): 701 s on 16 vCPUs (AMD EPYC).", "r²SCAN relaxation and single point, in our DFT code (174 atoms): 311 s on 8 vCPUs (AMD EPYC 9755).", "HSE06 relaxation and single point, in our DFT code (174 atoms): 552 s on 16 vCPUs (Intel Xeon).", "the whole cell's rough r²SCAN force constants, by finite differences, in our DFT code, 3 runs (174 atoms): 228 to 261 s each on one H100.", "single points in r²SCAN, HSE06, DD-PBE0, HISS, with the search for lower states, in our DFT code, 2 runs (174 atoms): 47 to 48 s each on one H100."]}